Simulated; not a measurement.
{"formula": "Ba3Al(BO3)3", "space_group": "R-3", "property": "phonon spectrum", "method": {"name": "harmonic phonons by finite displacements in r²SCAN", "program": "The DFT code for the forces and phonopy 4.13 for the interpolation, with our own scripts for the force constants and sums", "known_error": "In our tests of r²SCAN on insulators without moments, the highest optical frequency at Γ, without any longitudinal shift, was typically 1.3% from the measured one (91 crystals) and the entropy at 298 K 1.2% (62), with nine in ten within about 6 and 4%, but one soft polar mode was 30% too low."}, "notes": ["The force constants are from frozen waves at 4 distinct wavevectors, on a superlattice that is at least 15 Å across.", "The LO–TO splitting is from Born charges and ε∞ found by perturbation theory with r²SCAN.", "The optical frequencies at Γ are without the shift of the longitudinal modes.", "The sums over the modes are given whether or not the crystal survives to each temperature, and leave out anharmonicity and thermal expansion.", "An instability between the calculated wavevectors could be missed, as could a weak one to a uniform strain.", "The Debye temperature is that of a Debye spectrum with the same mean frequency, and can lie far from the usual one, which rests on the sound waves.", "The dispersion's lines are in the reciprocal axes of the conventional cell, and run from Γ up to the wave that doubles the primitive cell. A point with * is interpolated, which is least sure for the lowest branches, and can make a real mode imaginary. At ζ = 0 the longitudinal modes have their shift for that direction. Only the lowest and the highest modes are listed, and … stands for the rest.", "Wavevectors q are in the reciprocal axes of the conventional cell. After ≡ comes the shortest equivalent one.", "The remaining notes are on the crystal's structure and ground state.", "The gap in r²SCAN is typically 20 to 30% too narrow, by our tests."], "structure": {"cell": {"a": 12.593, "c": 9.005}, "sites": [["Ba", "18f", 0.0377, 0.4717, 0.3012], ["Al", "3a", 0, 0, 0], ["Al", "3b", 0, 0, 0.5], ["B", "18f", 0.051, 0.173, 0.2333], ["O", "18f", 0.0153, 0.2562, 0.1935], ["O", "18f", 0.0268, 0.8914, 0.1315], ["O", "18f", 0.044, 0.1422, 0.3821]], "relaxed_in": "r²SCAN", "starting_structure": "a guess, made by putting other elements into another crystal's structure, and relaxing or resizing it with learned potentials"}, "values": {"has_imaginary_modes": false, "highest_frequency_cm-1": 1341, "optical_frequencies_at_gamma_cm-1": [85, 86, 86, 88, 88, 90, 96, 109, 109, 114, 114, 126, 137, 140, 140, 145, 171, 171, 188, 189, 189, 194, 194, 212, 212, 221, 223, 223, 228, 228, 231, 239, 239, 258, 258, 258, 273, 273, 297, 297, 308, 308, 314, 333, 333, 333, 333, 341, 360, 372, 372, 384, 396, 427, 448, 448, 451, 568, 568, 573, 573, 588, 588, 609, 609, 617, 618, 631, 631, 755, 755, 758, 761, 761, 764, 921, 921, 923, 932, 932, 936, 1197, 1197, 1218, 1224, 1224, 1229, 1229, 1247, 1255, 1255, 1258, 1315], "highest_longitudinal_frequency_at_gamma_cm-1": 1325, "frequencies_at_zone_boundary_cm-1": {"q = (1/2, 0, 1/2)": [56, 62, 70, 72, 78, 92, 95, 98, 102, 103, 105, 108, 111, 116, 119, 125, 128, 135, 164, 171, 179, 183, 192, 198, 205, 208, 210, 217, 220, 221, 223, 227, 230, 231, 234, 239, 250, 256, 264, 268, 268, 282, 298, 303, 312, 314, 328, 334, 337, 342, 358, 360, 373, 380, 418, 423, 430, 444, 449, 452, 566, 566, 572, 573, 588, 589, 612, 614, 618, 627, 627, 630, 753, 757, 762, 764, 765, 767, 921, 923, 923, 930, 932, 935, 1202, 1213, 1218, 1224, 1227, 1230, 1238, 1249, 1250, 1258, 1300, 1326], "q = (0, 0, 3/2) ≡ (0, 1, 1/2)": [62, 62, 79, 81, 84, 84, 84, 94, 94, 102, 102, 116, 116, 120, 128, 128, 134, 134, 164, 164, 179, 179, 191, 207, 209, 211, 214, 214, 223, 225, 225, 226, 230, 230, 234, 234, 246, 246, 257, 257, 277, 299, 304, 304, 315, 315, 322, 322, 344, 344, 360, 362, 387, 387, 402, 410, 415, 446, 446, 452, 568, 568, 576, 576, 588, 595, 610, 610, 618, 625, 625, 628, 756, 756, 759, 764, 771, 771, 921, 921, 923, 932, 933, 933, 1209, 1209, 1221, 1221, 1221, 1224, 1231, 1231, 1272, 1272, 1287, 1322], "q = (0, 1/2, 1) ≡ (1/2, 1/2, 0)": [66, 70, 71, 72, 86, 90, 90, 95, 95, 100, 104, 109, 111, 117, 119, 126, 128, 140, 140, 165, 172, 185, 185, 191, 191, 199, 212, 217, 219, 223, 224, 230, 240, 242, 244, 252, 254, 259, 267, 272, 273, 296, 308, 310, 311, 315, 323, 328, 339, 340, 348, 366, 370, 380, 386, 397, 422, 449, 450, 476, 561, 568, 575, 581, 592, 597, 607, 612, 618, 623, 625, 631, 752, 756, 760, 763, 765, 783, 919, 920, 922, 933, 934, 937, 1199, 1202, 1217, 1218, 1222, 1232, 1242, 1244, 1246, 1275, 1275, 1335]}, "dispersion_cm-1": {"(ζ, 0, 0)": {"ζ = 0": [0, 0, 0, 85, 86, 86, 88, 90, 90, 96, 109, 109, 114, 117, 126, 137, 140, 140, 145, 171, "…", 1253, 1255, 1258, 1294, 1315], "ζ = 3/4*": [60, 68, 77, 81, 86, 88, 91, 94, 96, 99, 100, 108, 114, 118, 120, "…", 1241, 1255, 1269, 1277, 1335], "ζ = 3/2": [66, 70, 71, 72, 86, 90, 90, 95, 95, 100, 104, 109, 111, 117, 119, "…", 1244, 1246, 1275, 1275, 1335]}, "(ζ, ζ, 0)": {"ζ = 0": [0, 0, 0, 85, 86, 86, 88, 90, 90, 96, 109, 109, 114, 117, 126, 137, 140, 140, 145, 171, "…", 1253, 1255, 1258, 1294, 1315], "ζ = 1/3*": [50, 53, 76, 81, 84, 89, 90, 94, 95, 96, 103, 108, 110, 118, 123, "…", 1246, 1247, 1270, 1283, 1330], "ζ = 1/2": [66, 70, 71, 72, 86, 90, 90, 95, 95, 100, 104, 109, 111, 117, 119, "…", 1244, 1246, 1275, 1275, 1335]}, "(0, 0, ζ)": {"ζ = 0": [0, 0, 0, 85, 86, 86, 88, 88, 94, 96, 109, 109, 114, 114, 126, 138, 140, 140, 171, 171, 176, 188, 189, 189, "…", 1247, 1255, 1255, 1258, 1315, 1325], "ζ = 3/4*": [72, 72, 74, 74, 76, 91, 92, 96, 96, 104, 104, 116, 116, 116, 118, 124, 124, 131, 157, 165, 165, 183, 183, "…", 1237, 1238, 1238, 1256, 1256, 1279, 1341], "ζ = 3/2": [62, 62, 79, 81, 84, 84, 84, 94, 94, 102, 102, 116, 116, 120, 128, 128, 134, 134, 164, 164, 179, 179, 191, "…", 1224, 1231, 1231, 1272, 1272, 1287, 1322]}}, "density_of_states": {"bin_width_cm-1": 100, "percent_of_modes": [10, 16, 19, 13, 6, 6, 6, 6, 0, 6, 0, 0, 11, 1]}, "mean_frequency_cm-1": 479, "mean_frequency_by_element_cm-1": {"Ba": 110, "Al": 384, "B": 889, "O": 476}, "debye_temperature_of_the_mean_frequency_K": 919, "widest_gap_cm-1": 260, "branch_groups": [{"branches": 60, "range_cm-1": [0, 490], "kinetic_energy_percent": {"O": 55, "Ba": 30}}, {"branches": 6, "range_cm-1": [561, 598], "kinetic_energy_percent": {"O": 89}}, {"branches": 6, "range_cm-1": [607, 633], "kinetic_energy_percent": {"O": 88}}, {"branches": 6, "range_cm-1": [752, 783], "kinetic_energy_percent": {"B": 75, "O": 24}}, {"branches": 3, "range_cm-1": [919, 923], "kinetic_energy_percent": {"O": 99}}, {"branches": 3, "range_cm-1": [930, 937], "kinetic_energy_percent": {"O": 98}}, {"branches": 12, "range_cm-1": [1197, 1341], "kinetic_energy_percent": {"B": 73, "O": 26}}], "zero_point_energy_meV_per_atom": 89.1, "vibrational_free_energy_meV_per_atom": {"50 K": 89, "100 K": 87, "200 K": 78, "298 K": 63, "600 K": -17, "1000 K": -174}, "vibrational_entropy_J_per_K_mol_atoms": {"50 K": 1.4, "100 K": 5.0, "200 K": 12.2, "298 K": 18.2, "600 K": 31.7, "1000 K": 43.2}, "isochoric_heat_capacity_J_per_K_mol_atoms": {"50 K": 3.1, "100 K": 7.6, "200 K": 13.3, "298 K": 16.7, "600 K": 21.5, "1000 K": 23.5}, "isochoric_specific_heat_at_298_K_J_per_g_K": 0.434, "mean_on_site_force_constant_N_per_m": {"Ba": 119, "Al": 263, "B": 599, "O": 301}, "rms_displacement_along_one_axis_at_298_K_Å": {"Ba": 0.08, "Al": 0.069, "B": 0.074, "O": 0.086}, "rms_displacement_along_one_axis_at_0_K_Å": {"Ba": 0.036, "Al": 0.044, "B": 0.052, "O": 0.057}, "rms_displacement_by_axis_at_298_K_Å": {"Ba": {"c": 0.082, "perpendicular to c": 0.08}, "Al": {"c": 0.064, "perpendicular to c": 0.071}, "B": {"c": 0.071, "perpendicular to c": 0.076}, "O": {"c": 0.081, "perpendicular to c": 0.088}}}, "ground_state": {"method": "r²SCAN", "program": "dft", "energy_above_hull_meV_per_atom": 2, "magnetic_order": "none"}, "notes_on_the_results": {"notes": ["The zone's boundary is listed only where a wave doubles the cell. The softest mode there has 82% of its kinetic energy on Ba and 13% on O. Ba moves furthest."]}, "run_times": {"this_property": ["r²SCAN single point (32 atoms, 32 k-points): 18 s on 4 vCPUs (AMD EPYC).", "r²SCAN single point, 149 runs: from 9 s (32 atoms, 32 k-points) to 37 s (64 atoms, 16 k-points) on 16 vCPUs (AMD EPYC), summing to 53 min.", "r²SCAN DFPT permittivity and Born charges with their ground state (32 atoms, 3×3×3 k-mesh, further k-points of its own for the field's response): 15 s on 16 vCPUs (AMD EPYC).", "phonopy, phonon spectrum and thermal properties from given force constants (32 atoms): 6 s on 4 vCPUs (AMD EPYC).", "phonopy, phonon density of states from given force constants (32 atoms): 3 s on 4 vCPUs (AMD EPYC).", "phonopy, phonon dispersion from given force constants (32 atoms): 1 s on 4 vCPUs (AMD EPYC).", "Together these used 14 vCPU-hours."]}}